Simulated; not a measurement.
{"property": "local vibrational modes of a defect", "host": "orthorhombic Si₂N₂O", "formula": "Si2N2O", "defect": "N on a site of O paired with a vacancy of O", "symbol": "N_O–v_O", "charge": "-1", "space_group_of_the_host": "Cmc2_1", "series": ["Local modes of N on a site of O paired with another defect, in orthorhombic Si₂N₂O", "Local modes of N_O–v_O in orthorhombic Si₂N₂O, by charge", "Local modes of N_O–v_O(-1) across hosts"], "method": "Every value is calculated by DFT, and not measured, in the plane-wave PAW program VASP 6.6.1, and is in the meta-GGA r²SCAN unless it's under another method's name. The cell has 80 sites, on the lattice of r²SCAN in our DFT code, with one mean-value k-point, a cutoff of 500 eV and the PAW files N_GW_new, O_GW_new and Si. Its charge has a uniform background, and its forces no correction for that. Each run began with a rough one in PBEsol, from neutral atoms, whose mismatch in charge can set off a BRMIX warning there. The form and spin that it starts from were the lowest at this charge in HSE06, in a search of many sites, shapes and spins in our DFT code, on an earlier build, in which this charge is stable for some Fermi levels. That leaves out states whose carrier spreads into the host's bands. Such a search misses a lower form in about 4% of cases. r²SCAN relaxed that start, and moved the light atom (N#1) by ±0.02 Å along three axes. The other force constants began as the perfect supercell's in r²SCAN, with guessed springs for new bonds. Those that a local mode needs were then calculated, by further moves along it, until at least 95% of it lay along calculated moves. That analysis is by our own code. To compare methods, the screened hybrid HSE06 and the GGAs PBEsol and RPBE were each set to relax the defect in that cell, and to move it there along the highest of those modes, up to three (only the highest of a degenerate set), allowing for a small change in their shape. All keep that one lattice. Each method's own would change its values. There is no dispersion term, spin–orbit coupling, temperature or zero-point expansion of the lattice.", "lab_check": "For modes of heavier atoms, r²SCAN passed a check against 45 measured lines in semiconductors, with none in an oxide. It found no mode for one. Its harmonic values of the rest were 2.0% off on average and 9% at worst, and its changes between defects in one host were 8% off, with the right sign in 269 of the 270 that were over 3%. HSE06 was about 2% off, and PBEsol and RPBE 3 to 4% too low. Over both H and heavier atoms, 45 isotope shifts were 4.6% off. Most of the measured lines were read in abstracts, reviews and tables, and no mode in a gap of the host's bands was among them.", "known_error": "In 95 defects in oxides, nitrides and other crystals with wide gaps, a cell of about twice this size changed local modes by 0.5% on average and 2.6% at most, but for one that relaxed otherwise. A 2×2×2 k-mesh changed those of about 120 defects by 0.2% on average and 3% at most. Harder PAW files at 950 eV changed 115 defects' modes by 0.5% on average and 7% at most. Moving every atom changed three defects' by at most 0.2%. A mode near a band's edge can count as local in one cell and not in another, and one can be missed if it's weakly localised, above all in a gap, or if it lies mostly on a displaced neighbour. Under 1,000 cm⁻¹ HSE06's values, which come from its forces, are now and then rough. ", "definitions": "A local mode here lies outside the perfect crystal's phonon bands (over 1% above their top, or in a gap and 2.5% clear of them), and has at least 30% of its kinetic energy on the light atoms and their neighbours. The defect's other atoms may have modes of their own, which are given apart, and only where they were calculated and lie over 2% above the bands. The point group is that of the atoms within about 3 Å of the defect, to 0.05 Å. Modes that it makes degenerate are given as one, at their mean, since the cell's shape and its k-points can split them, and can lower the point group too. Wavenumbers are harmonic unless they're called anharmonic, and are for each element's commonest isotope. Whether a mode shows in infrared absorption or Raman scattering isn't calculated. A light atom's force constants and own wavenumbers are with every other atom held, along its three principal axes, and aren't lines of a spectrum. Its quartiles are those of the wavenumbers among which its kinetic energy along that axis is shared once all atoms move. Inside the host's bands these are rough, since they rest mostly on the perfect crystal's force constants, and are no sharp lines. A small v is a vacancy.", "notes": ["In the search r²SCAN preferred a somewhat different structure, so in r²SCAN this one may be metastable."], "structure_in_r²SCAN": {"shape": "One N lies on a 2-fold site of O, with 2 Si at 1.62 Å. A 2-fold site of O is empty, 3.44 Å from the N. Of the host's other atoms, these have drawn together: Si–Si from 3.14 to 2.63 Å.", "point_group": "Cs", "atoms_Å": {"N#1": "0.000 0.000 0.000", "Si#2": "-1.515 0.482 -0.326", "Si#3": "1.515 0.478 -0.330"}, "largest_force_left_eV/Å": 0.005}, "electrons_in_r²SCAN": {"net_spin_μB": 0, "least_gap_within_one_spin_at_the_k_point_eV": 4.39, "energies_of_other_net_spins_above_it_unrelaxed_eV": {"2 μB": 4.44}}, "top_of_the_host's_phonon_bands_in_r²SCAN": "1209 cm⁻¹, from the force constants of a perfect cell of 160 sites. Those lack the long-range field of the longest longitudinal optical waves, which may lie higher, or in a gap. Without that field a gap among the optical bands can also close, and a mode in it then isn't listed.", "local_modes": [{"r²SCAN_wavenumber_cm⁻¹": 1297, "degeneracy": 1, "lies": "7% above the host's phonon bands", "motion": "N#1 moves to and fro between Si#2 and Si#3, lengthening one distance as it shortens the other: an asymmetric stretch.", "shares_of_its_kinetic_energy": {"N#1": 0.76, "Si#2": 0.09, "Si#3": 0.09}, "moves_for_a_longest_of_1": {"N#1": "1.00 0.00 0.00", "Si#2": "-0.23 0.07 -0.05", "Si#3": "-0.23 -0.06 0.05"}, "changes_of_bonds_with_those_moves": {"N#1–Si#2": 1.18, "N#1–Si#3": -1.18}, "isotopes_in_r²SCAN": [{"change": "¹⁵N in place of ¹⁴N at N#1", "wavenumber_cm⁻¹": 1264, "shift_cm⁻¹": -32.5}], "by_method_cm⁻¹": {"r²SCAN": 1297, "HSE06": 1311, "PBEsol": 1258, "RPBE": 1245}, "methods'_range_as_%_of_their_mean": 5.2}, {"r²SCAN_wavenumber_cm⁻¹": 795, "degeneracy": 1, "lies": "in the gap between the host's phonon bands, from 768 to 890 cm⁻¹, but so near them that the longest longitudinal optical waves, which the cell lacks, may reach it", "shares_of_its_kinetic_energy": {"Si#3": 0.27, "Si#2": 0.27, "N#1": 0.16}, "moves_for_a_longest_of_1": {"N#1": "0.00 -0.83 0.56", "Si#2": "-0.86 0.27 -0.19", "Si#3": "0.86 0.28 -0.20"}, "changes_of_bonds_with_those_moves": {"N#1–Si#2": 1.28, "N#1–Si#3": 1.28}, "isotopes_in_r²SCAN": [{"change": "¹⁵N in place of ¹⁴N at N#1", "wavenumber_cm⁻¹": 791, "shift_cm⁻¹": -4.0}], "by_method_cm⁻¹": {"r²SCAN": 795, "HSE06": 798, "PBEsol": 783, "RPBE": 787}, "methods'_range_as_%_of_their_mean": 1.9}], "light_atoms_in_r²SCAN": [{"atom": "N#1", "neighbours_Å": {"Si#2": 1.623, "Si#3": 1.623}, "angle_between_them_°": 138, "principal_axes": [{"axis": "-1.00 0.00 0.00", "force_constant_eV/Å²": 69.7, "own_wavenumber_cm⁻¹": 1163, "quartiles_cm⁻¹": [1300, 1300, 1300]}, {"axis": "0.00 0.85 -0.52", "force_constant_eV/Å²": 12.0, "own_wavenumber_cm⁻¹": 484, "quartiles_cm⁻¹": [270, 380, 560]}, {"axis": "0.00 0.52 0.85", "force_constant_eV/Å²": 4.81, "own_wavenumber_cm⁻¹": 306, "quartiles_cm⁻¹": [210, 240, 320]}]}], "bonds_by_method_Å": {"mean from N#1 to Si#2 and Si#3": {"r²SCAN": 1.623, "HSE06": 1.62, "PBEsol": 1.633, "RPBE": 1.637}}, "host_crystal": {"primitive_cell_Å": ["0.0000 0.0000 4.8559", "4.4423 2.7505 0.0000", "-4.4423 2.7505 0.0000"], "supercell_matrices": {"80 sites": [[0, 2, 0], [1, -1, -2], [-2, 1, 0]]}}, "run_times": ["r²SCAN relaxation, force constants and local modes, in VASP, in the small cell (79 atoms): 859 s on 16 vCPUs (AMD EPYC).", "HSE06 relaxation and displacements, in VASP, in the small cell (79 atoms): 887 s on 32 vCPUs (AMD EPYC).", "PBEsol relaxation and displacements, in VASP, in the small cell (79 atoms): 262 s on 16 vCPUs (Intel Xeon).", "RPBE relaxation and displacements, in VASP, in the small cell (79 atoms): 368 s on 16 vCPUs (AMD EPYC).", "r²SCAN single point at another spin, in VASP, in the small cell (79 atoms): 136 s on 16 vCPUs (AMD EPYC)."]}